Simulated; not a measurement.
{"formula": "LaCm3(PO4)4", "space_group": "Cm", "property": "Bader charges", "method": {"name": "r²SCAN, with Bader's analysis of the density", "program": "our DFT code", "known_error": "In our tests on over 100 crystals, our DFT code's and VASP's mean charges of an element differed by 0.01 e in the median, and by about 0.3 e at most, in perchlorates, where our DFT code's match a calculation with all the electrons."}, "notes": ["A Bader charge is not an oxidation state: in a salt it's usually smaller, and in an alloy it also counts how the atoms share the space.", "Our own script averages the atoms' charges, and gives any maximum of the density on a bond between two like atoms of a non-metal or metalloid to those atoms.", "The values leave out spin–orbit coupling.", "The remaining notes are on the crystal's structure and ground state.", "Nearly all the compounds of Cm from which the hull is built are copies of like elements' compounds, so a missing competing phase is likelier than usual.", "The gap in r²SCAN is typically 20 to 30% too narrow, by our tests.", "With spin–orbit coupling a gap in r²SCAN is usually too narrow, so it needn't be nearer the real one than the gap without.", "r²SCAN can choose the wrong magnetic order, or give one to a crystal that really has none."], "caution": "The crystal's structure or ground state is in some doubt; see the notes after the results.", "values": {"mean_charges_e": {"La": 2.29, "Cm": 2.26, "P": 3.88, "O": -1.54}, "mean_basin_volumes_Å3": {"La": 17.3, "Cm": 16.5, "P": 2.8, "O": 14.9}}, "structure": {"cell": {"a": 9.462, "b": 7.115, "c": 9.461, "beta": 97.54}, "sites": [["La", "2a", -0.0003, 0, 0.0006], ["Cm", "2a", 0.1243, 0, 0.6247], ["Cm", "2a", 0.4995, 0, 0.501], ["Cm", "2a", 0.6249, 0, 0.1268], ["P", "2a", 0.252, 0, 0.2526], ["P", "2a", 0.376, 0, 0.8733], ["P", "2a", 0.7472, 0, 0.7489], ["P", "2a", 0.8731, 0, 0.3782], ["O", "2a", 0.2144, 0, 0.8817], ["O", "2a", 0.2421, 0, 0.4143], ["O", "2a", 0.3846, 0, 0.7116], ["O", "2a", 0.414, 0, 0.2431], ["O", "2a", 0.7113, 0, 0.3867], ["O", "2a", 0.7368, 0, 0.9106], ["O", "2a", 0.8816, 0, 0.2164], ["O", "2a", 0.9085, 0, 0.7381], ["O", "4b", 0.1709, 0.3286, 0.6729], ["O", "4b", 0.1769, 0.1722, 0.1771], ["O", "4b", 0.4503, 0.3291, 0.4538], ["O", "4b", 0.4521, 0.1696, 0.951]], "relaxed_in": "r²SCAN", "starting_structure": "a guess, made by putting other elements into another crystal's structure, with its cell estimated from like compounds, by learned potentials and a fit to DFT's volumes"}, "ground_state": {"method": "r²SCAN", "program": "our DFT code", "energy_above_hull_meV_per_atom": 20, "magnetic_order": "ferrimagnetic", "kind_of_order_is_decided_in_this_method": false}, "notes_on_the_results": {"notes": ["The remaining notes are on the crystal's structure and ground state.", "The magnetic order is undecided, since the lowest states are too close to rank with confidence."]}, "run_times": {"this_property": ["Our DFT code, r²SCAN single point with Bader charges (24 atoms, 128 k-points, spin-polarised): 2.2 min on 16 vCPUs (Intel Xeon)."]}}